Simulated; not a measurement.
{"material": "P6₃/mmc Ru(10-11) on I4₁/amd ZrSiO₄(110)", "family": "metals on semiconductors and insulators", "design": {"substrate": "ZrSiO4", "film": "Ru", "fit": 1}, "method": "One abrupt interface between two stoichiometric slabs in vacuum, at 0 K, with the film strained to the substrate. Each crystal was relaxed beforehand in r²SCAN+rVV10 in VASP. The learned potential PET-MAD ranked its faces and endings, and with D3 chose the arrangement, and but for a ferromagnet set the film's thinning and inner displacements and each slab's far face, which DFT holds as they are. r²SCAN+rVV10 in our DFT code (PAW, 480 eV, dipole correction) relaxed up to 6 Å on each side of the interface, and the same atoms of each slab alone, for up to three pairs of endings. The values are those of the pair with the highest work of separation less what its two cuts cost in the potential. Band edges are those of the unstrained bulk crystals in HSE06, plus any spin–orbit shift from r²SCAN in VASP, lined up by the atoms' potentials in each slab's middle, and followed to the interface along any field there.", "check_against_measurements": {"summary": "The barriers were compared with published measurements on 249 pairs, whatever face was measured and with a pair's two barriers related by its measured gap, and were 0.45 eV off for electrons and 0.53 for holes (root mean square), with the largest misses on wide gaps. Their differences between two substrates under one metal beat predicting none, though for electrons only narrowly without the gaps of over 5 eV, but those between two metals on one substrate didn't: they were 0.44 eV off against 0.38, though 70% of those measured at 0.2 eV or more had the right sign. The works were compared with those of 62 pairs, mostly from liquid drops on ceramics or glass and then raised by 28% (the median by which the solid metals' calculated surface energies exceed their liquids' measured surface tensions), and were 0.76 J/m² too high on average, most of all on nitrides, SiC and diamond, and their differences were worse than predicting none (1.04 against 0.54 J/m²). The dipole is unchecked. Where two metals' barriers were calculated to differ by 0.65 eV or more, the measured difference was typically a third of that, so a ranking of metals is the calculation's, and may not hold in real contacts. The 25 electron barriers that were calculated at 0.6 eV or less, with 1.5 eV or more for holes, were 0.5 eV too low on average. About a fifth of the library was added after this comparison: most of its magnets, ordered alloys and semimetals, every crystal of over 24 atoms, and those with Pr, Nd or a noble gas. Eleven electron barriers with those metals, seven of them Cr's, were then 0.77 eV off, or 0.43 without Cr on BN, which was 2.2 eV too low. Three more were stopped unfinished.", "properties": {"electron barrier": {"bar": "missed, with an error in a change of substrate of 0.63 eV, against a bar of 0.40 and 1.31 for predicting no change", "least_change_taken_as_resolved": "0.65 eV"}, "hole barrier": {"bar": "missed, with an error in a change of substrate of 0.80 eV, against a bar of 0.40 and 1.71 for predicting no change", "least_change_taken_as_resolved": "0.8 eV"}}, "failed": {"a barrier's change between two metals on one substrate": "an error of 0.44 eV, against a bar of 0.40 and 0.38 for predicting no change", "work of separation": "an error in a change of 1.04 J/m², against a bar of 0.45 and 0.54 for predicting no change"}}, "known_limit": "Against measurements of liquid metals on crystals with a gap, this method's works of separation did worse than predicting no change. They are those of ideal, clean faces, and can be many times the measured ones, above all on diamond, SiC and nitrides.", "warnings": ["Nothing tests whether the two crystals would react, or whether this interface could be grown. Other faces, endings or oxygen contents can give very different values."], "substrate": {"formula": "ZrSiO4", "space_group": "I4_1/amd", "lattice_lengths_A": [6.605, 6.605, 5.99], "face": "(110)", "cells_in_the_ending": 1, "outer_planes_before_relaxing": "O₂, ZrSi at 0.9 Å, O₂ at 1.7 Å, O₂ at 2.3 Å", "hse06_gap_eV": 6.49, "spin_orbit_coupling_included": true, "bare_ionisation_energy_eV": 9.26, "bare_electron_affinity_eV": 2.77}, "film": {"formula": "Ru", "space_group": "P6_3/mmc", "lattice_lengths_A": [2.699, 2.699, 4.267], "face": "(10-11)", "cells_in_the_ending": 1, "outer_planes_before_relaxing": "Ru, Ru at 0.3 Å, Ru at 2.1 Å, Ru at 2.4 Å", "bare_work_function_eV": 4.98}, "fit": "6 cells of Ru(10-11) on 3 of ZrSiO₄(110), with [1-210] along [1-1-1], in 83.9 Å² and 216 atoms; the film is strained by +3.6% and +2.8% in the plane and −2.1% along its normal", "values": {"electron_barrier_eV": 2.12, "hole_barrier_eV": 4.37, "work_of_separation_J_per_m2": 1.46, "shortest_distance_across_A": 2.04, "interface_dipole_eV": 0.09}, "standard_errors": {}, "definitions": {"electron_barrier_eV": "The substrate's conduction edge less the Fermi level.", "hole_barrier_eV": "The Fermi level less the substrate's valence edge.", "work_of_separation_J_per_m2": "The energy to part the interface into two relaxed slabs, with the film still strained.", "shortest_distance_across_A": "The shortest distance between an atom of the substrate and one of the film.", "interface_dipole_eV": "How far joining raises the film's levels against the substrate's, from where a common vacuum level puts them."}, "search": ["the learned potential PET-MAD, with D3's dispersion, relaxed 32 placings, and has a work of separation of 1.57 J/m² for this one", "ZrSiO₄ ends, before relaxing and in one cell of its face, in O₂, ZrSi at 0.9 Å, O₂ at 1.7 Å, O₂ at 2.3 Å", "Ru ends, before relaxing and in one cell of its face, in Ru, Ru at 0.3 Å, Ru at 2.1 Å, Ru at 2.4 Å"], "other_endings": [], "bonding": "shortest distance across 2.04 Å (Ru–O, the film's atom first); contacts within 1.17 times their covalent radii and 0.7 Å of both atoms' shortest: Ru–O 9.5 per nm² at 2.04–2.31 Å, Ru–Zr 4.8 per nm² at 2.79–3.34 Å", "structure": {"cell_A": [[5.548, 0.0, 0.0], [-1.398, 15.127, 0.0], [0.0, 0.0, 43.2]], "symbols": "O O Zr Si O O O O Zr Si O O O O Zr Si O O O O Zr Si O O O O Zr Si O O O O Zr Si O O O O Zr Si O O O O Zr Si O O O O Zr Si O O O O Zr Si O O O O Zr Si O O O O Zr Si O O O O Zr Si O O O O Zr Si O O O O Zr Si O O O O Zr Si O O O O Zr Si O O O O Zr Si O O O O Zr Si O O O O Zr Si O O O O Zr Si O O O O Zr Si O O O O Zr Si O O O O Zr Si O O Ru Ru Ru Ru Ru Ru Ru Ru Ru Ru Ru Ru Ru Ru Ru Ru Ru Ru Ru Ru Ru Ru Ru Ru Ru Ru Ru Ru Ru Ru Ru Ru Ru Ru Ru Ru Ru Ru Ru Ru Ru Ru Ru Ru Ru Ru Ru Ru Ru Ru Ru Ru Ru Ru Ru Ru Ru Ru Ru Ru Ru Ru Ru Ru Ru Ru Ru Ru Ru Ru Ru Ru", "substrate_atoms": 144, "positions_from_the_learned_potential_A": [[4.2, 1.09, 6.6], [4.6, 3.94, 6.59], [0.46, 5.04, 7.63], [4.39, 2.52, 7.39], [3.04, 2.24, 8.33], [0.18, 2.82, 8.35], [1.32, 0.42, 9.03], [1.9, 4.63, 9.04], [1.62, 2.52, 9.86], [3.23, 5.04, 9.89], [5.41, 1.36, 10.75], [3.37, 3.68, 10.75], [0.6, 3.68, 11.35], [2.64, 1.36, 11.34], [4.39, 2.52, 12.21], [0.46, 5.04, 12.21], [4.7, 4.6, 13.07], [4.08, 0.44, 13.07], [2.92, 2.96, 13.69], [0.31, 2.08, 13.69], [3.23, 5.04, 14.55], [1.62, 2.52, 14.55], [1.47, 3.89, 15.41], [1.76, 1.15, 15.41], [4.54, 1.15, 16.02], [4.24, 3.89, 16.02], [2.77, 0.0, 16.88], [4.39, 2.52, 16.88], [3.09, 2.08, 17.74], [0.15, 2.96, 17.74], [1.3, 0.44, 18.36], [1.93, 4.6, 18.36], [1.62, 2.52, 19.22], [3.23, 5.04, 19.22], [5.4, 1.36, 20.11], [3.37, 3.68, 20.1], [0.61, 3.66, 20.74], [2.62, 1.38, 20.74], [4.38, 2.53, 21.55], [0.46, 5.03, 21.59], [4.69, 4.58, 22.44], [4.05, 0.47, 22.47], [2.92, 2.95, 23.14], [0.28, 2.12, 23.1], [4.1, 15.1, 23.87], [1.58, 2.55, 23.98], [1.5, 3.9, 24.9], [1.64, 1.17, 24.87], [1.88, 6.14, 6.6], [2.28, 8.98, 6.59], [3.69, 10.08, 7.63], [2.08, 7.56, 7.39], [0.72, 7.28, 8.33], [3.42, 7.86, 8.35], [4.55, 5.46, 9.03], [-0.41, 9.67, 9.04], [4.85, 7.56, 9.86], [0.92, 10.09, 9.89], [3.1, 6.4, 10.75], [1.06, 8.72, 10.75], [3.83, 8.72, 11.35], [0.32, 6.41, 11.34], [2.08, 7.56, 12.21], [3.69, 10.08, 12.21], [2.39, 9.65, 13.07], [1.76, 5.48, 13.07], [0.61, 8.0, 13.69], [3.55, 7.12, 13.69], [0.92, 10.08, 14.55], [4.85, 7.56, 14.55], [4.7, 8.93, 15.41], [-0.55, 6.2, 15.41], [2.22, 6.2, 16.02], [1.93, 8.93, 16.02], [0.46, 5.04, 16.88], [2.08, 7.56, 16.88], [0.77, 7.12, 17.74], [3.38, 8.0, 17.74], [4.54, 5.48, 18.36], [-0.39, 9.65, 18.36], [4.85, 7.56, 19.22], [0.92, 10.08, 19.22], [3.09, 6.39, 20.11], [1.06, 8.72, 20.09], [3.86, 8.7, 20.72], [0.32, 6.4, 20.74], [2.07, 7.57, 21.54], [3.69, 10.08, 21.56], [2.37, 9.62, 22.39], [1.74, 5.47, 22.5], [0.62, 8.04, 23.02], [3.5, 7.12, 23.08], [3.26, 5.05, 23.9], [-0.69, 7.57, 23.86], [4.7, 8.95, 24.69], [-0.41, 6.14, 24.58], [-0.44, 11.18, 6.6], [-0.03, 14.02, 6.59], [1.37, 15.12, 7.63], [-0.24, 12.6, 7.39], [3.96, 12.32, 8.33], [1.1, 12.9, 8.35], [2.24, 10.5, 9.03], [2.82, 14.71, 9.04], [2.53, 12.61, 9.86], [5.55, 0.0, 9.89], [0.78, 11.45, 10.75], [-1.26, 13.76, 10.75], [1.52, 13.76, 11.35], [3.55, 11.45, 11.34], [-0.24, 12.61, 12.21], [1.38, 15.13, 12.21], [0.07, 14.69, 13.07], [-0.55, 10.52, 13.07], [3.84, 13.04, 13.69], [1.23, 12.17, 13.69], [-1.4, 15.13, 14.55], [2.53, 12.61, 14.55], [2.39, 13.97, 15.41], [2.68, 11.24, 15.41], [-0.09, 11.24, 16.02], [-0.39, 13.97, 16.02], [3.69, 10.08, 16.88], [-0.24, 12.61, 16.88], [4.0, 12.17, 17.74], [1.06, 13.04, 17.74], [2.22, 10.52, 18.36], [2.85, 14.69, 18.36], [2.53, 12.61, 19.22], [-1.4, 15.13, 19.22], [0.78, 11.44, 20.1], [-1.25, 13.77, 20.1], [1.52, 13.77, 20.74], [3.55, 11.44, 20.7], [-0.24, 12.6, 21.52], [2.76, 0.01, 21.59], [0.09, 14.71, 22.49], [-0.57, 10.54, 22.44], [3.85, 13.06, 22.98], [1.17, 12.18, 23.06], [0.91, 10.08, 23.87], [2.55, 12.56, 23.82], [2.42, 13.94, 24.67], [2.79, 11.1, 24.46], [2.89, 14.75, 36.61], [0.13, 1.86, 36.31], [4.29, 3.5, 34.73], [4.29, 0.78, 34.38], [0.13, 2.31, 32.69], [-1.27, 14.71, 32.34], [4.29, 1.14, 30.72], [0.15, 3.45, 30.36], [-1.29, 15.05, 28.66], [4.28, 2.32, 28.32], [0.11, 3.88, 26.72], [0.05, 1.12, 26.4], [0.12, 14.75, 36.61], [2.9, 1.86, 36.31], [1.51, 3.5, 34.73], [1.52, 0.78, 34.38], [2.9, 2.31, 32.69], [1.51, 14.71, 32.34], [1.52, 1.14, 30.71], [2.88, 3.46, 30.36], [1.54, 15.06, 28.67], [1.54, 2.26, 28.33], [2.9, 3.89, 26.67], [3.04, 1.11, 26.44], [4.28, 9.71, 36.61], [0.12, 11.94, 36.31], [4.28, 13.58, 34.73], [4.28, 10.87, 34.38], [0.12, 12.4, 32.69], [0.12, 9.67, 32.34], [4.28, 11.22, 30.73], [0.12, 13.56, 30.37], [0.09, 10.01, 28.7], [4.22, 12.37, 28.37], [0.09, 13.92, 26.79], [0.13, 11.24, 26.48], [2.9, 4.67, 36.61], [4.29, 6.9, 36.31], [2.89, 8.54, 34.73], [2.9, 5.83, 34.38], [4.28, 7.35, 32.69], [4.29, 4.62, 32.34], [2.89, 6.18, 30.72], [4.3, 8.5, 30.39], [4.26, 4.94, 28.66], [2.9, 7.3, 28.33], [4.31, 8.91, 26.73], [4.22, 6.16, 26.45], [1.51, 9.71, 36.61], [2.89, 11.94, 36.31], [1.5, 13.58, 34.73], [1.51, 10.87, 34.38], [2.89, 12.4, 32.69], [2.9, 9.67, 32.34], [1.51, 11.23, 30.74], [2.9, 13.56, 30.38], [2.91, 9.99, 28.72], [1.53, 12.33, 28.36], [2.88, 13.9, 26.71], [2.89, 11.2, 26.5], [0.12, 4.67, 36.61], [1.51, 6.9, 36.31], [0.12, 8.54, 34.73], [0.13, 5.83, 34.38], [1.51, 7.35, 32.69], [1.51, 4.62, 32.34], [0.13, 6.17, 30.72], [1.48, 8.51, 30.38], [1.5, 4.99, 28.65], [0.11, 7.33, 28.38], [1.49, 8.94, 26.78], [1.49, 6.27, 26.44]], "relaxed_positions_A": [[4.2, 1.09, 6.6], [4.6, 3.94, 6.59], [0.46, 5.04, 7.63], [4.39, 2.52, 7.39], [3.04, 2.24, 8.33], [0.18, 2.82, 8.35], [1.32, 0.42, 9.03], [1.9, 4.63, 9.04], [1.62, 2.52, 9.86], [3.23, 5.04, 9.89], [5.41, 1.36, 10.75], [3.37, 3.68, 10.75], [0.6, 3.68, 11.35], [2.64, 1.36, 11.34], [4.39, 2.52, 12.21], [0.46, 5.04, 12.21], [4.7, 4.6, 13.07], [4.08, 0.44, 13.07], [2.92, 2.96, 13.69], [0.31, 2.08, 13.69], [3.23, 5.04, 14.55], [1.62, 2.52, 14.55], [1.47, 3.89, 15.41], [1.76, 1.15, 15.41], [4.54, 1.15, 16.02], [4.24, 3.89, 16.02], [2.77, 0.0, 16.88], [4.39, 2.52, 16.88], [3.09, 2.08, 17.74], [0.15, 2.96, 17.74], [1.3, 0.44, 18.36], [1.93, 4.6, 18.36], [1.62, 2.52, 19.22], [3.23, 5.04, 19.22], [5.4, 1.37, 20.09], [3.38, 3.67, 20.08], [0.62, 3.67, 20.71], [2.62, 1.38, 20.7], [4.38, 2.53, 21.56], [0.46, 5.04, 21.57], [4.69, 4.57, 22.41], [4.06, 0.48, 22.44], [2.92, 2.96, 23.1], [0.28, 2.13, 23.07], [4.11, 15.11, 23.86], [1.58, 2.56, 23.94], [1.51, 3.91, 24.86], [1.66, 1.16, 24.8], [1.88, 6.14, 6.6], [2.28, 8.98, 6.59], [3.69, 10.08, 7.63], [2.08, 7.56, 7.39], [0.72, 7.28, 8.33], [3.42, 7.86, 8.35], [4.55, 5.46, 9.03], [-0.41, 9.67, 9.04], [4.85, 7.56, 9.86], [0.92, 10.09, 9.89], [3.1, 6.4, 10.75], [1.06, 8.72, 10.75], [3.83, 8.72, 11.35], [0.32, 6.41, 11.34], [2.08, 7.56, 12.21], [3.69, 10.08, 12.21], [2.39, 9.65, 13.07], [1.76, 5.48, 13.07], [0.61, 8.0, 13.69], [3.55, 7.12, 13.69], [0.92, 10.08, 14.55], [4.85, 7.56, 14.55], [4.7, 8.93, 15.41], [-0.55, 6.2, 15.41], [2.22, 6.2, 16.02], [1.93, 8.93, 16.02], [0.46, 5.04, 16.88], [2.08, 7.56, 16.88], [0.77, 7.12, 17.74], [3.38, 8.0, 17.74], [4.54, 5.48, 18.36], [-0.39, 9.65, 18.36], [4.85, 7.56, 19.22], [0.92, 10.08, 19.22], [3.09, 6.4, 20.08], [1.07, 8.71, 20.06], [3.86, 8.71, 20.7], [0.31, 6.4, 20.71], [2.07, 7.57, 21.55], [3.69, 10.08, 21.56], [2.37, 9.62, 22.38], [1.74, 5.48, 22.47], [0.61, 8.02, 23.01], [3.51, 7.12, 23.04], [3.26, 5.05, 23.88], [-0.7, 7.57, 23.86], [4.69, 8.96, 24.67], [-0.45, 6.12, 24.58], [-0.44, 11.18, 6.6], [-0.03, 14.02, 6.59], [1.37, 15.12, 7.63], [-0.24, 12.6, 7.39], [3.96, 12.32, 8.33], [1.1, 12.9, 8.35], [2.24, 10.5, 9.03], [2.82, 14.71, 9.04], [2.53, 12.61, 9.86], [5.55, 0.0, 9.89], [0.78, 11.45, 10.75], [-1.26, 13.76, 10.75], [1.52, 13.76, 11.35], [3.55, 11.45, 11.34], [-0.24, 12.61, 12.21], [1.38, 15.13, 12.21], [0.07, 14.69, 13.07], [-0.55, 10.52, 13.07], [3.84, 13.04, 13.69], [1.23, 12.17, 13.69], [-1.4, 15.13, 14.55], [2.53, 12.61, 14.55], [2.39, 13.97, 15.41], [2.68, 11.24, 15.41], [-0.09, 11.24, 16.02], [-0.39, 13.97, 16.02], [3.69, 10.08, 16.88], [-0.24, 12.61, 16.88], [4.0, 12.17, 17.74], [1.06, 13.04, 17.74], [2.22, 10.52, 18.36], [2.85, 14.69, 18.36], [2.53, 12.61, 19.22], [-1.4, 15.13, 19.22], [0.78, 11.45, 20.07], [-1.25, 13.76, 20.07], [1.53, 13.77, 20.71], [3.54, 11.44, 20.68], [-0.24, 12.6, 21.54], [2.77, 0.01, 21.57], [0.08, 14.7, 22.44], [-0.56, 10.54, 22.42], [3.83, 13.07, 22.96], [1.18, 12.2, 23.05], [0.92, 10.08, 23.88], [2.55, 12.58, 23.83], [2.44, 13.97, 24.69], [2.78, 11.12, 24.48], [2.89, 14.75, 36.63], [0.13, 1.85, 36.33], [4.29, 3.49, 34.75], [4.29, 0.78, 34.41], [0.13, 2.31, 32.72], [-1.26, 14.7, 32.37], [4.29, 1.14, 30.72], [0.15, 3.44, 30.38], [-1.26, 15.03, 28.7], [4.3, 2.29, 28.3], [0.15, 3.83, 26.73], [0.11, 1.08, 26.42], [0.12, 14.75, 36.63], [2.91, 1.85, 36.33], [1.52, 3.49, 34.75], [1.52, 0.78, 34.41], [2.9, 2.31, 32.72], [1.51, 14.7, 32.37], [1.52, 1.12, 30.74], [2.9, 3.44, 30.37], [1.51, 15.04, 28.71], [1.56, 2.22, 28.36], [2.9, 3.85, 26.69], [2.96, 1.07, 26.47], [4.29, 9.7, 36.63], [0.12, 11.94, 36.33], [4.28, 13.58, 34.75], [4.29, 10.86, 34.41], [0.12, 12.39, 32.72], [0.13, 9.66, 32.37], [4.28, 11.21, 30.74], [0.12, 13.52, 30.4], [0.13, 9.97, 28.73], [4.24, 12.37, 28.37], [0.1, 13.87, 26.78], [0.13, 11.2, 26.51], [2.9, 4.66, 36.63], [4.29, 6.9, 36.33], [2.9, 8.54, 34.75], [2.9, 5.82, 34.41], [4.29, 7.35, 32.72], [4.29, 4.62, 32.37], [2.9, 6.18, 30.72], [4.3, 8.48, 30.4], [4.28, 4.91, 28.68], [2.9, 7.28, 28.33], [4.32, 8.89, 26.74], [4.25, 6.14, 26.48], [1.51, 9.7, 36.63], [2.9, 11.94, 36.33], [1.51, 13.58, 34.75], [1.51, 10.86, 34.41], [2.9, 12.39, 32.72], [2.9, 9.66, 32.37], [1.51, 11.22, 30.75], [2.9, 13.54, 30.39], [2.9, 9.97, 28.72], [1.52, 12.3, 28.37], [2.89, 13.91, 26.74], [2.88, 11.19, 26.52], [0.13, 4.66, 36.63], [1.52, 6.9, 36.33], [0.12, 8.54, 34.75], [0.13, 5.82, 34.41], [1.51, 7.35, 32.72], [1.52, 4.62, 32.37], [0.14, 6.16, 30.73], [1.49, 8.47, 30.39], [1.51, 4.96, 28.7], [0.1, 7.31, 28.37], [1.49, 8.89, 26.78], [1.49, 6.2, 26.48]], "largest_force_eV_per_A": 0.051}, "run_times": ["structure search with the learned potential PET-MAD and D3 (216 atoms): 898 s on 16 vCPUs (AMD EPYC).", "r²SCAN+rVV10 potentials and edges of a bulk crystal in our DFT code (12 atoms): 5 s on 16 vCPUs (AMD EPYC).", "HSE06 band edges of a bulk crystal in our DFT code (12 atoms): 9 s on 16 vCPUs (AMD EPYC).", "r²SCAN+rVV10 relaxation of a slab in our DFT code, 3 runs (72 to 216 atoms): 128 to 1,219 s each on 16 vCPUs (AMD EPYC, Intel Xeon).", "r²SCAN+rVV10 single point of a slab in our DFT code, 3 runs (72 to 216 atoms): 60 to 420 s each on 16 vCPUs (AMD EPYC)."]}